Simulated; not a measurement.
{"reaction": "Ir(CH2CHCH2)(CO)3 + HI → IrH(CH2CHCH2)I(CO)3", "what": "Oxidative addition in the gas: the metal inserts into the I–H bond of HI.", "abbreviations": {"CH2CHCH2": "allyl"}, "about": "One reaction of two uncharged molecules in the gas. The first is a precursor for atomic layer or chemical vapour deposition, a fragment of one or the product of its earlier exchanges, and the other a co-reactant, etchant, by-product or radical that it may meet. Such reactions run where doses overlap, and are only analogues of those on a surface. The reaction was listed by rule, so the same pair may react faster in another way, and its molecules may never have been made. Each is taken as a monomer, though some, such as BH3 and many of Al's, dimerise. Formulas show which atoms are joined, and no multiple bonds.", "method": {"program": "PySCF 2.15.1, in Gaussian basis sets with density fitting. Elements beyond Kr have scalar-relativistic core potentials, and lighter ones no relativity.", "search": "The learned potential OrbMol-v2 searched each molecule's shapes, conformers and spins. It sought the path from random guesses with the bonds half made, and by drawing the free molecules together, and followed each saddle down on both sides. Isomers of one complex are taken to interconvert freely.", "structures": "The lowest few forms of each molecule and the lowest path's saddles were relaxed in ωB97X-D3(BJ), in def2-TZVP with def2-SVP on C and H. So were that path's intermediates, and the reactants' complex and the deepest one where the potential binds them by over 34 kJ/mol, in one whole spin. That functional also gave the harmonic vibrations (by finite differences), the dipoles, the Mayer bond orders and the Hirshfeld charges, whose free atoms are spherical, spin-restricted Hartree–Fock ones.", "energies": "Single points on those structures in def2-TZVPD, with no counterpoise correction. ωB97M-V is the main method, and each molecule has the spin that is lowest in it. Open shells are unrestricted, and so is a singlet saddle, pair's complex or molecule with a partly filled d shell, where ωB97X-D3(BJ) finds that lower. Those states were tested for stability only in that functional, from which the others start. The d⁰ molecules of Cr, Ru and Os were tested too, unless a doubt says otherwise, but are taken as open shells only where all four functionals prefer that by 8 kJ/mol or more, since exact exchange favours it. Other singlet molecules are restricted and untested. r²SCAN has no exact exchange, and usually puts barriers too low. Spin–orbit coupling is left out, but for the levels of free O, OH and halogen atoms, which are from separate first-order PBE0 runs in our DFT code.", "thermal_terms": "Ideal gases at 1 bar, of rigid rotors with unscaled harmonic vibrations, each in one conformer. The entropy of modes under about 100 cm⁻¹ is damped by Grimme's formula. All the methods share these terms.", "rates": "Transition-state theory from the free reactants over each saddle, with Eckart's tunnelling. That is in series with their meeting, as hard spheres 5 Å across, and with the products' parting, by detailed balance with such a meeting (or for a single product, with its falling apart at kT/h). They're forward rates, in the limit of high pressure, with any complex in a steady state. An error of 10 kJ/mol changes one eightfold at 300 °C. The shared entropies' error can be tenfold too, and isn't in the spread."}, "known_errors": ["Against measurements on small molecules, ωB97M-V missed three of our five marks. Its reaction enthalpies are off by 7 kJ/mol on average (8%) in 27 cases with no transition metal, which passed, and by 20 (24%) in 14 with one, which missed. Its 16 rates of abstraction are off threefold on average, which passed. Its 12 other rates are off twentyfold, and their changes between like cases by 106%, which missed. The worst are its only two of transition metals: Ti(NMe2)4 with NH3 is ten million times too slow, for no known reason, and Fe(CO)4 with H2, which changes spin, 20,000 times too fast. Its 20 activation energies are off by 7 kJ/mol (42%), which missed. In that order CCSD(T), which lacks that Ti case, is off by 6%, 16%, elevenfold, eightfold and 21%. Four more cases have no calculated rate. Nearly all the rates are of silanes and germanes, and none is of Mo, W, Ru, Rh or Ir, nor of an exchange between centres, a silylation, an addition to an oxo or a transfer of O.", "In 47 random cases with a rate, most of them small, a separate search from other random starts gave one over ten times higher in 1 (2%), by 300,000 times, and over ten times lower in 2.", "DFT refines only the potential's lowest saddle for a stage, unless that fails. "], "molecules": {"Ir(CH2CHCH2)(CO)3": {"spin": "singlet", "charges_e": ["Ir +0.07"], "dipole_D": 1.85, "symmetry_number": 1}, "HI": {"spin": "singlet", "reacting_bonds": ["I–H 1.61 Å, order 0.99"], "charges_e": ["I -0.06"], "dipole_D": 0.51, "symmetry_number": 1}, "IrH(CH2CHCH2)I(CO)3": {"search": "This form is from a further search, which made its ligands change places. It's 37 kJ/mol under the first search's in ωB97M-V, from which the path was sought.", "spin": "singlet", "reacting_bonds": ["Ir–I 2.72 Å, order 0.61", "Ir–H 1.60 Å, order 0.77"], "charges_e": ["Ir +0.09"], "dipole_D": 3.84, "symmetry_number": 1}}, "the_parted_bond_in_the_product": "I–H 4.31 Å, order 0.11", "reaction_enthalpy_at_298_K_kJ_mol": {"ωB97M-V": -73.4, "PW6B95-D3(BJ)": -62.6, "PBE0-D3(BJ)": -64.0, "r²SCAN-D4": -58.6, "range": "14.8 kJ/mol, 23% of their mean size", "signs": "agree"}, "of_which_zero_point_kJ_mol": 11.0, "reaction_entropy_at_298_K_J_mol_K": -136.2, "ωB97M-V_reaction_free_energy_at_1_bar_kJ_mol": {"100 °C": -21.9, "200 °C": -7.4, "300 °C": 7.2, "400 °C": 21.8}, "paths": [{"whole_spin": "singlet", "tries": 216, "path": "The lowest found. A lower one may exist.", "stages": [{"saddle_between": "the reactants' complex and the product, by descents in DFT", "imaginary_mode_cm-1": "69i", "enthalpy_over_the_free_reactants_at_298_K_kJ_mol": {"ωB97M-V": 46.2, "PW6B95-D3(BJ)": 36.2, "PBE0-D3(BJ)": 33.1, "r²SCAN-D4": 27.1, "range": "19.1 kJ/mol, 54% of their mean size", "signs": "agree"}, "of_which_zero_point_kJ_mol": 0.4, "entropy_at_298_K_J_mol_K": -133.0, "parting": ["I–H 1.71 Å, order 0.77"], "forming": ["Ir–I 3.16 Å, order 0.23", "Ir–H 1.83 Å, order 0.23"], "charge_on_the_first_reactants_atoms_e": 0.03, "structure_Å": "Ir 0.00 0.00 0.00; C -1.42 -1.59 -0.31; H -2.41 -1.14 -0.45; H -1.48 -2.20 0.60; C -1.07 -2.45 -1.49; H -1.16 -1.98 -2.48; C -0.63 -3.72 -1.43; H -0.37 -4.28 -2.33; H -0.51 -4.23 -0.47; C 1.15 -1.40 0.55; O 1.83 -2.29 0.79; C -0.97 0.93 -1.44; O -1.52 1.39 -2.32; C 1.31 1.41 0.30; O 2.08 2.22 0.49; I -2.11 1.26 1.98; H -0.79 0.23 1.64"}]}], "rates": {"°C": [100, 200, 300, 400], "log10_rate_constant_cm3_per_molecule_and_s": {"ωB97M-V": [-19.9, -18.5, -17.5, -16.9], "PW6B95-D3(BJ)": [-18.5, -17.4, -16.6, -16.1], "PBE0-D3(BJ)": [-18.1, -17.0, -16.3, -15.8], "r²SCAN-D4": [-17.3, -16.4, -15.8, -15.4], "range": [2.6, 2.1, 1.7, 1.5]}, "ωB97M-V_log10_chance_per_collision": [-10.3, -8.9, -8.0, -7.4], "ωB97M-V_limited_at_300_°C_by": "a saddle", "ωB97M-V_tunnelling_factor_at_the_highest_saddle": [1.0, 1.0, 1.0, 1.0]}, "doubts": ["A single product has to lose its energy in collisions, so at a reactor's low pressure the rate can be far lower, or the product may fall apart in another way.", "Some of these results are doubtful; see the notes after them."], "notes_on_the_results": {"doubts": ["On the potential the singlet saddle's descent towards the reactants stops in a strained form, about 37 kJ/mol over them. The way between the two wasn't sought, so the barrier may be higher.", "The product's values are for its lowest isomer, whose new ligands are 176° apart. The path may end in a higher isomer that has them side by side, and no way between the two was sought."]}, "run_times": ["search over shapes, conformers and spins, with the learned potential OrbMol-v2, 3 runs (2 to 17 atoms): 7 to 155 s each on 4 vCPUs (AMD EPYC, Intel Xeon).", "ωB97X-D3(BJ) relaxations and vibrations, and single points in four functionals, in PySCF (15 atoms): 1,408 s on 8 vCPUs (AMD EPYC).", "ωB97X-D3(BJ) relaxations and vibrations, and single points in four functionals, in PySCF (2 atoms): 11 s on 4 vCPUs (AMD EPYC).", "ωB97X-D3(BJ) relaxations and vibrations, and single points in four functionals, in PySCF, 3 runs (17 atoms): 1,811 to 3,157 s each on 16 vCPUs (AMD EPYC).", "search for a reaction's path, with the learned potential OrbMol-v2, 2 runs (17 atoms): 366 to 373 s each on 16 vCPUs (Intel Xeon).", "ωB97X-D3(BJ) saddle search and vibrations, and single points in four functionals, in PySCF (17 atoms): 3,064 s on 16 vCPUs (AMD EPYC).", "search for forms with the ligands in other places, with the learned potential OrbMol-v2 (17 atoms): 36 s on 4 vCPUs (Intel Xeon)."]}